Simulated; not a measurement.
{"formula": "BaMgGeS4", "space_group": "Fdd2", "property": "effective masses", "method": {"name": "r²SCAN+rVV10 without spin–orbit coupling or phonons, as the bare bands' conductivity masses, averaged over each edge's carriers at 300 K", "program": "The DFT code and BoltzTraP2 26.3.1", "known_error": "In our tests against HSE06 with spin–orbit coupling, r²SCAN's mean masses were 8% off for the electrons of 12 semiconductors and 13% off for the holes of nine, which were mostly too light."}, "notes": ["A carrier's mass is the harmonic mean over directions.", "The distance to the next band is the least at one k-point, among the states within 0.1 eV of the edge.", "The remaining notes are on the crystal's structure and ground state.", "The gap in r²SCAN+rVV10 is typically 20 to 30% too narrow, by our tests."], "values": {"electron_mass_mₑ": 1.2, "electron_masses_by_direction_mₑ": {"along b": 0.77, "along a": 1.2, "along c": 2.4}, "electron_density_of_states_mass_mₑ": 1.3, "effective_density_of_conduction_states_at_300_K_per_cm3": 3.5e+19, "conduction_bottom_at": "Γ", "distance_to_the_next_conduction_band_eV": 0.38, "hole_mass_mₑ": 2.3, "hole_masses_by_direction_mₑ": {"along b": 1.6, "along c": 3.0, "along a": 3.0}, "hole_density_of_states_mass_mₑ": 4.0, "effective_density_of_valence_states_at_300_K_per_cm3": 2e+20, "valence_top_at": "Γ", "distance_to_the_next_valence_band_eV": 0.0}, "structure": {"cell": {"a": 21.175, "b": 21.765, "c": 12.59}, "sites": [["Ba", "8a", 0, 0, 0], ["Ba", "8a", 0, 0, 0.4906], ["Ba", "16b", 0.0033, 0.2485, 0.9954], ["Mg", "16b", 0.0764, 0.3745, 0.2832], ["Mg", "16b", 0.1107, 0.3763, 0.7525], ["Ge", "16b", 0.0684, 0.125, 0.206], ["Ge", "16b", 0.1116, 0.1253, 0.7468], ["S", "16b", 0.0257, 0.375, 0.6267], ["S", "16b", 0.032, 0.1239, 0.8596], ["S", "16b", 0.048, 0.1265, 0.3775], ["S", "16b", 0.0514, 0.3753, 0.0968], ["S", "16b", 0.1171, 0.206, 0.6384], ["S", "16b", 0.1176, 0.0457, 0.6363], ["S", "16b", 0.1195, 0.0441, 0.1404], ["S", "16b", 0.1199, 0.205, 0.1384]], "relaxed_in": "r²SCAN+rVV10", "starting_structure": "a guess, made by putting other elements into another crystal's structure, and relaxing or resizing it with learned potentials"}, "ground_state": {"method": "r²SCAN+rVV10", "program": "dft", "energy_above_hull_meV_per_atom": 10, "magnetic_order": "none"}, "run_times": {"this_property": ["r²SCAN+rVV10 single point with band energies, 7 runs (56 atoms, 2×2×2 k-mesh): from 19 s (bands at 12 k-points) to 20 min (bands at 320 k-points) on 16 vCPUs, summing to 63 min.", "BoltzTraP2, band interpolation and Boltzmann transport (56 atoms, 24 bands, 388 irreducible k-points): 8 s on 4 vCPUs (AMD EPYC).", "Together these used 17 vCPU-hours."]}}